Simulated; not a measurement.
{"formula": "Fr4O5Te", "space_group": "I4", "property": "effective masses", "method": {"name": "r²SCAN+rVV10 without spin–orbit coupling or phonons, as the bare bands' conductivity masses, averaged over each edge's carriers at 300 K", "program": "The DFT code and BoltzTraP2 26.3.1"}, "notes": ["A carrier's mass is the harmonic mean over directions.", "The distance to the next band is the least at one k-point, among the states within 0.1 eV of the edge.", "A density-of-states mass gives the effective density of states at 300 K, and can lie under the conductivity mass where a band isn't parabolic.", "Values are capped at 50 mₑ. A heavier mass is only rough, and the interpolation's noise can make it far too light.", "The remaining notes are on the crystal's structure and ground state.", "Nearly all the compounds of Fr from which the hull is built are copies of like elements' compounds, so a missing competing phase is likelier than usual.", "The gap in r²SCAN+rVV10 is typically 20 to 30% too narrow, by our tests."], "caution": "Some of these results are doubtful; see the notes after them.", "structure": {"cell": {"a": 8.985, "c": 6.07}, "sites": [["Fr", "8c", 0.0965, 0.301, 0], ["O", "2a", 0, 0, 0.1582], ["O", "8c", 0.0725, 0.1967, 0.5242], ["Te", "2a", 0, 0, 0.4648]], "relaxed_in": "r²SCAN+rVV10", "starting_structure": "a guess, made by putting other elements into another crystal's structure, with its cell estimated from like compounds, by learned potentials and a fit to DFT's volumes"}, "values": {"electron_mass_mₑ": 0.36, "electron_masses_by_direction_mₑ": {"in the ab plane": 0.35, "along c": 0.37}, "electron_density_of_states_mass_mₑ": 0.35, "effective_density_of_conduction_states_at_300_K_per_cm3": 5.2e+18, "conduction_bottom_at": "Γ", "distance_to_the_next_conduction_band_eV": 2.72, "hole_mass_mₑ": 36, "hole_masses_by_direction_mₑ": {"in the ab plane": 31, "along c": "over 50"}, "hole_density_of_states_mass_mₑ": 18, "effective_density_of_valence_states_at_300_K_per_cm3": 1.9e+21, "valence_top_at": "Γ", "distance_to_the_next_valence_band_eV": 0.42}, "ground_state": {"method": "r²SCAN+rVV10", "program": "dft", "energy_above_hull_meV_per_atom": 0, "magnetic_order": "none"}, "notes_on_the_results": {"notes": ["Holes, whose edge lies at Γ: 30.8 mₑ in the ab plane and 53 along c, with a harmonic mean of 35.9. Their density-of-states mass, with all bands and valleys, is 18.0 mₑ. At the edge's own wavevector, the next band lies 0.68 eV lower. Among the states within 0.1 eV of the edge, that vertical distance falls to about 0.42 eV."], "on_the_method": {"known_error": "We have no test on bands as narrow as its holes', whose masses depend strongly on the functional, and whose real carriers often hop as small polarons, while in our tests the electrons' masses of 12 semiconductors were 8% off HSE06's."}}, "run_times": {"this_property": ["r²SCAN+rVV10 single point with band energies, 2 runs (10 atoms, 45 k-points): 78 s (bands at 32 k-points) and 1.9 min (bands at 42 k-points) on 4 vCPUs (Intel Xeon).", "r²SCAN+rVV10 single point with band energies, 4 runs (10 atoms, 45 k-points): from 26 s (bands at 68 k-points) to 87 s (bands at 320 k-points) on 16 vCPUs (Intel Xeon), summing to 3.2 min.", "BoltzTraP2, band interpolation and Boltzmann transport (10 atoms, 4 bands, 188 irreducible k-points): 10 s on 4 vCPUs (AMD EPYC).", "Together these used 65 vCPU-minutes."]}}